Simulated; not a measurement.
{"formula": "LuBiO4", "space_group": "I4_1/a", "property": "effective masses", "method": {"name": "r²SCAN without spin–orbit coupling or phonons, as the bare bands' conductivity masses, averaged over each edge's carriers at 300 K", "program": "The DFT code and BoltzTraP2 26.3.1"}, "notes": ["A carrier's mass is the harmonic mean over directions.", "The distance to the next band is the least at one k-point, among the states within 0.1 eV of the edge.", "Spin–orbit coupling on its heavy atoms can change the masses markedly.", "r²SCAN puts lutetium's filled 4f level too high, so it may form the valence top here or mix into it, where a real crystal's doesn't.", "Coordinates of k are in the reciprocal axes of the conventional cell.", "The remaining notes are on the crystal's structure and ground state.", "The gap in r²SCAN is typically 20 to 30% too narrow, by our tests."], "caution": "Some of these results are doubtful; see the notes after them.", "values": {"electron_mass_mₑ": 0.33, "electron_masses_by_direction_mₑ": {"in the ab plane": 0.32, "along c": 0.35}, "electron_density_of_states_mass_mₑ": 0.31, "effective_density_of_conduction_states_at_300_K_per_cm3": 4.3e+18, "conduction_bottom_at": "Γ", "distance_to_the_next_conduction_band_eV": 1.72, "hole_mass_mₑ": 3.7, "hole_masses_by_direction_mₑ": {"in the ab plane": 3.8, "along c": 3.5}, "hole_density_of_states_mass_mₑ": 8.9, "effective_density_of_valence_states_at_300_K_per_cm3": 6.7e+20, "valence_top_at": "near k = (0.08, 0.08, 0.17)", "distance_to_the_next_valence_band_eV": 0.0}, "structure": {"origin_choice": 2, "cell": {"a": 5.263, "c": 11.012}, "sites": [["Lu", "4a", 0, 0.25, 0.125], ["Bi", "4b", 0, 0.25, 0.625], ["O", "16f", 0.2045, -0.01, 0.7208]], "relaxed_in": "r²SCAN", "starting_structure": "a guess, made by putting other elements into a known structure and scaling its cell"}, "ground_state": {"method": "r²SCAN", "program": "dft", "energy_above_hull_meV_per_atom": 7, "magnetic_order": "none"}, "notes_on_the_results": {"notes": ["HSE06 puts the valence top at zone-boundary point k = (0, 0, 1), so the holes' masses may differ from these.", "The gap of these bands, 1.15 eV, is well under HSE06's with spin–orbit coupling, 2.29, so their edges may be other states than the real ones, or have other shapes.", "The remaining notes are on the crystal's structure and ground state.", "The crystal's relaxation moved far from the starting structure.", "The crystal lies 7 meV per atom above another structure of this formula, one built by analogy with a form of LuNbO₄, in space group P2/c."], "on_the_method": {"known_error": "We have no test on bands as narrow as its holes', whose masses depend strongly on the functional, and whose real carriers often hop as small polarons."}}, "run_times": {"this_property": ["r²SCAN single point with band energies, 3 runs (12 atoms, 75 k-points): from 7 s (bands at 1 k-point) to 16 s (bands at 81 k-points) on 4 vCPUs (AMD EPYC), summing to 33 s.", "r²SCAN single point with band energies, 4 runs (12 atoms, 75 k-points): from 10 s (bands at 320 k-points) to 16 s (bands at 285 k-points) on 16 vCPUs (AMD EPYC), summing to 50 s.", "BoltzTraP2, band interpolation and Boltzmann transport (12 atoms, 6 bands, 663 irreducible k-points): 32 s on 4 vCPUs (Intel Xeon).", "Together these used 18 vCPU-minutes."]}}